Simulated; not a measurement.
{"reaction": "TaBr3I2 + HI → TaBr2I3 + HBr", "what": "Protolysis in the gas: the I of HI takes the place of Br on Ta, and that leaves with its H.", "about": "One reaction of two uncharged molecules in the gas. The first is a precursor for atomic layer or chemical vapour deposition, a fragment of one or the product of its earlier exchanges, and the other a co-reactant, etchant, by-product or radical that it may meet. Such reactions run where doses overlap, and are only analogues of those on a surface. The reaction was listed by rule, so the same pair may react faster in another way, and its molecules may never have been made. Each is taken as a monomer, though some, such as BH3 and many of Al's, dimerise. Formulas show which atoms are joined, and no multiple bonds.", "method": {"program": "PySCF 2.15.1, in Gaussian basis sets with density fitting. Elements beyond Kr have scalar-relativistic core potentials, and lighter ones no relativity.", "search": "The learned potential OrbMol-v2 searched each molecule's shapes, conformers and spins. It sought the path from random guesses with the bonds half made, and by drawing the free molecules together, and followed each saddle down on both sides. Isomers of one complex are taken to interconvert freely.", "structures": "The lowest few forms of each molecule and the lowest path's saddles were relaxed in ωB97X-D3(BJ), in def2-TZVP with def2-SVP on C and H. So were that path's intermediates, and the reactants' complex and the deepest one where the potential binds them by over 34 kJ/mol, in one whole spin. That functional also gave the harmonic vibrations (by finite differences), the dipoles, the Mayer bond orders and the Hirshfeld charges, whose free atoms are spherical, spin-restricted Hartree–Fock ones.", "energies": "Single points on those structures in def2-TZVPD, with no counterpoise correction. ωB97M-V is the main method, and each molecule has the spin that is lowest in it. Open shells are unrestricted, and so is a singlet saddle, pair's complex or molecule with a partly filled d shell, where ωB97X-D3(BJ) finds that lower. Those states were tested for stability only in that functional, from which the others start. The d⁰ molecules of Cr, Ru and Os were tested too, unless a doubt says otherwise, but are taken as open shells only where all four functionals prefer that by 8 kJ/mol or more, since exact exchange favours it. Other singlet molecules are restricted and untested. r²SCAN has no exact exchange, and usually puts barriers too low. Spin–orbit coupling is left out, but for the levels of free O, OH and halogen atoms, which are from separate first-order PBE0 runs in our DFT code.", "CCSD(T)": "On restricted Hartree–Fock orbitals with a frozen core, in def2-TZVPP, plus MP2's change on going to def2-QZVPP. It isn't extrapolated to a complete basis. Transition metals' outer s and p shells, and the d shells of Ga to Br and In to I, are correlated in these valence bases with no counterpoise correction, which overbinds their saddles and complexes (by up to 26 kJ/mol, or 39%, in a few tests in MP2).", "thermal_terms": "Ideal gases at 1 bar, of rigid rotors with unscaled harmonic vibrations, each in one conformer. The entropy of modes under about 100 cm⁻¹ is damped by Grimme's formula. All the methods share these terms.", "rates": "Transition-state theory from the free reactants over each saddle, with Eckart's tunnelling. That is in series with their meeting, as hard spheres 5 Å across, and with the products' parting, by detailed balance with such a meeting (or for a single product, with its falling apart at kT/h). They're forward rates, in the limit of high pressure, with any complex in a steady state. An error of 10 kJ/mol changes one eightfold at 300 °C. The shared entropies' error can be tenfold too, and isn't in the spread."}, "known_errors": ["Against measurements on small molecules, ωB97M-V missed three of our five marks. Its reaction enthalpies are off by 7 kJ/mol on average (8%) in 27 cases with no transition metal, which passed, and by 20 (24%) in 14 with one, which missed. Its 16 rates of abstraction are off threefold on average, which passed. Its 12 other rates are off twentyfold, and their changes between like cases by 106%, which missed. The worst are its only two of transition metals: Ti(NMe2)4 with NH3 is ten million times too slow, for no known reason, and Fe(CO)4 with H2, which changes spin, 20,000 times too fast. Its 20 activation energies are off by 7 kJ/mol (42%), which missed. In that order CCSD(T), which lacks that Ti case, is off by 6%, 16%, elevenfold, eightfold and 21%. Four more cases have no calculated rate. Nearly all the rates are of silanes and germanes, and none is of Mo, W, Ru, Rh or Ir, nor of an exchange between centres, a silylation, an addition to an oxo or a transfer of O.", "In 47 random cases with a rate, most of them small, a separate search from other random starts gave one over ten times higher in 1 (2%), by 300,000 times, and over ten times lower in 2.", "DFT refines only the potential's lowest saddle for a stage, unless that fails. "], "molecules": {"TaBr3I2": {"spin": "singlet", "reacting_bonds": ["Ta–Br 2.42 Å, order 1.21"], "charges_e": ["Ta +0.42"], "dipole_D": 0.43, "symmetry_number": 2}, "HI": {"spin": "singlet", "reacting_bonds": ["H–I 1.61 Å, order 0.99"], "dipole_D": 0.51, "symmetry_number": 1}, "TaBr2I3": {"spin": "singlet", "reacting_bonds": ["Ta–I 2.61 Å, order 1.26"], "charges_e": ["Ta +0.39"], "dipole_D": 0.01, "symmetry_number": 6}, "HBr": {"spin": "singlet", "reacting_bonds": ["H–Br 1.42 Å, order 0.99"], "dipole_D": 0.95, "symmetry_number": 1}}, "reaction_enthalpy_at_298_K_kJ_mol": {"ωB97M-V": 13.1, "PW6B95-D3(BJ)": 8.3, "PBE0-D3(BJ)": 8.6, "r²SCAN-D4": 12.7, "CCSD(T)": 6.9, "range": "6.2 kJ/mol, 62% of their mean size", "signs": "agree"}, "of_which_zero_point_kJ_mol": 1.3, "reaction_entropy_at_298_K_J_mol_K": -10.7, "ωB97M-V_reaction_free_energy_at_1_bar_kJ_mol": {"100 °C": 17.2, "200 °C": 18.4, "300 °C": 19.7, "400 °C": 21.0}, "paths": [{"whole_spin": "singlet", "tries": 192, "path": "The lowest found. A lower one may exist.", "stages": [{"saddle_between": "the reactants' complex and the products' complex, by descents in DFT", "imaginary_mode_cm-1": "526i", "enthalpy_over_the_free_reactants_at_298_K_kJ_mol": {"ωB97M-V": 29.1, "PW6B95-D3(BJ)": 12.4, "PBE0-D3(BJ)": 8.0, "r²SCAN-D4": 14.3, "CCSD(T)": 13.7, "range": "21.1 kJ/mol, 136% of their mean size", "signs": "agree"}, "of_which_zero_point_kJ_mol": -3.6, "entropy_at_298_K_J_mol_K": -156.0, "parting": ["Ta–Br 2.70 Å, order 0.65", "H–I 1.84 Å, order 0.51"], "forming": ["Ta–I 2.90 Å, order 0.67", "H–Br 1.73 Å, order 0.39"], "charge_on_the_first_reactants_atoms_e": -0.04, "structure_Å": "Ta 0.00 0.00 0.00; Br -1.20 2.42 -0.09; Br -0.93 -0.13 2.26; Br 1.03 0.69 -2.11; I 1.64 -1.98 0.36; I -2.05 -1.12 -1.13; I 1.93 1.81 1.20; H 0.36 2.60 0.65"}]}], "rates": {"°C": [100, 200, 300, 400], "log10_rate_constant_cm3_per_molecule_and_s": {"ωB97M-V": [-18.6, -17.6, -16.9, -16.4], "PW6B95-D3(BJ)": [-16.3, -15.8, -15.4, -15.1], "PBE0-D3(BJ)": [-15.7, -15.3, -15.0, -14.8], "r²SCAN-D4": [-16.5, -16.0, -15.6, -15.3], "CCSD(T)": [-16.4, -15.9, -15.5, -15.2], "range": [2.9, 2.3, 1.9, 1.6]}, "ωB97M-V_log10_chance_per_collision": [-8.9, -8.0, -7.4, -6.9], "ωB97M-V_limited_at_300_°C_by": "a saddle", "ωB97M-V_tunnelling_factor_at_the_highest_saddle": [1.2, 1.1, 1.1, 1.1]}, "run_times": ["search over shapes, conformers and spins, with the learned potential OrbMol-v2, 4 runs (2 to 6 atoms): 7 to 20 s each on 4 vCPUs (AMD EPYC, Intel Xeon).", "ωB97X-D3(BJ) relaxations and vibrations, and single points in four functionals, in PySCF, 2 runs (6 atoms): 3,696 to 4,658 s each on 8 vCPUs (AMD EPYC, Intel Xeon).", "ωB97X-D3(BJ) relaxations and vibrations, and single points in four functionals, in PySCF, 2 runs (2 atoms): 10 to 11 s each on 4 vCPUs (AMD EPYC).", "search for a reaction's path, with the learned potential OrbMol-v2, 2 runs (8 atoms): 139 to 247 s each on 16 vCPUs (AMD EPYC).", "ωB97X-D3(BJ) saddle search and vibrations, and single points in four functionals, in PySCF (8 atoms): 5,916 s on 16 vCPUs (AMD EPYC).", "CCSD(T) in a triple-zeta basis, and MP2 in that and a quadruple-zeta one, in PySCF, 3 runs (6 to 8 atoms): 3,024 to 10,264 s each on 32 vCPUs (AMD EPYC, Intel Xeon).", "CCSD(T) in a triple-zeta basis, and MP2 in that and a quadruple-zeta one, in PySCF, 2 runs (2 atoms): 5 to 6 s each on 4 vCPUs (AMD EPYC)."]}